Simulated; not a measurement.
{"material": "Pmc2₁ InGaN₂(100) [wurtzite (11-20)] on Imma MgB₇(001)", "family": "junctions of semiconductors and insulators", "design": {"substrate": "MgB7", "film": "InGaN2", "fit": 1}, "method": "One abrupt interface between two stoichiometric slabs in vacuum, at 0 K, with the film strained to the substrate. Indices are on the axes of each space group's standard setting. Each crystal was relaxed beforehand in r²SCAN+rVV10 in VASP. The learned potential PET-MAD ranked its faces and endings, and with D3 chose the arrangement, and but for magnetic metals and some other magnets set the film's thinning and inner displacements and each slab's far face, which DFT holds as they are. r²SCAN+rVV10 in our DFT code (PAW, 480 eV, dipole correction) relaxed up to 6 Å on each side of the interface, and the same atoms of each slab alone, for up to three pairs of endings. The values are those of the pair with the highest work of separation less the cost of its two cuts, which is the potential's less what the bare slabs gain in DFT. Band edges are those of the unstrained bulk crystals in HSE06, plus any spin–orbit shift from r²SCAN in VASP, lined up by the atoms' potentials in each slab's middle, and followed to the interface along any field there.", "check_against_measurements": {"summary": "The valence offsets were compared with published measurements on 103 pairs, whatever face was measured, and the conduction offsets on 40, many of them derived from measured gaps. They were 0.91 and 0.93 eV off (root mean square). Half of the valence offsets were within 0.38 eV, but 19 missed by over 1 eV, and the worst by 3.9 eV. Sorted afterwards, those with a face that is said to be made neutral by a partly filled plane, or with a warning of a field, did no better than predicting no change, and those with a gap of over 6 eV were about 1.2 eV off. The work and the dipole are unchecked. About a fifth of the library was added after this comparison: most of its magnets, ordered alloys and semimetals, every crystal of over 24 atoms, and those with Pr, Nd or a noble gas.", "properties": {"valence offset": {"bar": "missed, with a mean error in a change of 0.92 eV, against a bar of 0.35 and 1.76 for predicting no change", "least_change_taken_as_resolved": "0.95 eV"}, "conduction offset": {"bar": "missed, with a mean error in a change of 0.70 eV, against a bar of 0.35 and 1.42 for predicting no change", "least_change_taken_as_resolved": "0.95 eV"}}}, "known_limit": "Our DFT code often warns that a k-mesh, which is shifted off Γ, lacks the crystal's symmetry. For 107 bulk crystals with that warning, the HSE06 gaps were within 0.1 eV of VASP's. Its effect on the slabs is untested.", "warnings": ["Under this face, InGaN₂'s ordered cell has planes with unlike shares of In and Ga, where a random alloy's are alike. So its bare levels and the values belong to this ordering and ending, and needn't be the alloy's.", "Only those faces of MgB₇ that have small cells were tried, so it may have one of lower energy.", "InGaN₂ is a small ordered cell, which stands for a crystal whose mixed atoms are usually disordered. Its gap and band edges may differ from a random one's by a few tenths of an eV.", "Nothing tests how far the two crystals would react in time, or whether this interface could be grown. Other faces, endings or oxygen contents can give very different values."], "caution": "Some of these results are doubtful; see the notes after them.", "substrate": {"formula": "MgB7", "space_group": "Imma", "lattice_lengths_A": [5.954, 10.416, 8.092], "face": "(001)", "cells_in_the_ending": 1, "outer_planes_before_relaxing": "Mg, B₆ at 0.7 Å, MgB₂ at 1.0 Å, B₆ at 1.7 Å (the cut goes through a plane of Mg₂, and leaves it partly filled, with Mg)", "on_the_relaxed_bare_face": "each element's outermost atom lies at a depth of 0.0 Å for Mg and 0.8 Å for B", "hse06_gap_eV": 2.15, "r2scan_rvv10_gap_without_spin_orbit_coupling_eV": 1.67, "spin_orbit_coupling_included": false, "bare_ionisation_energy_eV": 5.47, "bare_electron_affinity_eV": 3.32}, "film": {"formula": "InGaN2", "space_group": "Pmc2_1", "lattice_lengths_A": [3.341, 5.848, 5.45], "face": "(100)", "cells_in_the_ending": 1, "outer_planes_before_relaxing": "Ga₂N₂, In₂N₂ at 1.7 Å", "on_the_relaxed_bare_face": "each element's outermost atom lies at a depth of 0.0 Å for N, 0.3 Å for Ga and 1.7 Å for In", "note": "The lattice lengths are the unstrained crystal's, and the bare levels the strained film's.", "hse06_gap_eV": 1.59, "r2scan_rvv10_gap_without_spin_orbit_coupling_eV": 0.82, "spin_orbit_coupling_included": true, "bare_ionisation_energy_eV": 6.74, "bare_electron_affinity_eV": 5.14}, "fit": "2 cells of InGaN₂(100) on 1 of MgB₇(001), with [010] along [100], in 62.0 Å² and 240 atoms; the film is strained by +1.8% and −4.4% in the plane and +1.0% along its normal", "values": {"valence_offset_eV": -1.03, "conduction_offset_eV": -1.59, "work_of_separation_J_per_m2": 3.69, "shortest_distance_across_A": 1.47, "interface_dipole_eV": 0.23, "alignment": "staggered (type II), with the lower conduction edge in InGaN₂ and the higher valence edge in MgB₇"}, "standard_errors": {"valence_offset_eV": 0.2, "conduction_offset_eV": 0.2, "interface_dipole_eV": 0.2}, "definitions": {"valence_offset_eV": "The film's valence edge less the substrate's.", "conduction_offset_eV": "The film's conduction edge less the substrate's.", "work_of_separation_J_per_m2": "The energy to part the interface into two relaxed slabs, with the film still strained.", "shortest_distance_across_A": "The shortest distance between an atom of the substrate and one of the film.", "interface_dipole_eV": "How far joining raises the film's levels against the substrate's, from where a common vacuum level puts them.", "standard_errors": "Rough allowances for tied endings, a field in a slab, charge in r²SCAN's bands or a semimetal's gap on the k-mesh. They aren't statistical, and leave out the method's own error."}, "search": ["the learned potential PET-MAD, with D3's dispersion, relaxed 32 placings of 2 pairs of endings, and has a work of separation of 3.72 J/m² for this one", "MgB₇ ends, before relaxing and in one cell of its face, in Mg, B₆ at 0.7 Å, MgB₂ at 1.0 Å, B₆ at 1.7 Å (the cut goes through a plane of Mg₂, and leaves it partly filled, with Mg)", "InGaN₂ ends, before relaxing and in one cell of its face, in Ga₂N₂, In₂N₂ at 1.7 Å", "InGaN₂'s indices are on its ordered cell's axes, and its (100) is the (11-20) face of its parent wurtzite"], "other_endings": ["in the same DFT with InGaN₂ ending in In₂N₂, Ga₂N₂ at 1.7 Å, which ranks 0.23 J/m² behind: valence offset −0.60 eV, conduction offset −1.16 eV, dipole −0.69 eV and work of separation 3.46 J/m², with a bare ionisation energy of 5.38 eV for InGaN₂ and N–B nearest across (its joined cell's furthest atom, of N, moved 0.95 Å; less sure, for states deep in a bare slab's gap)"], "bonding": "shortest distance across 1.47 Å (N–B, the film's atom first); contacts within 1.17 times their covalent radii and 0.7 Å of both atoms' shortest: N–B 6.4 per nm² at 1.47–1.69 Å, Ga–B 6.4 per nm² at 2.05–2.21 Å, N–Mg 4.8 per nm² at 2.05–2.27 Å, Ga–Mg 3.2 per nm² at 2.64–2.70 Å", "structure": {"cell_A": [[5.954, 0.0, 0.0], [0.0, 10.416, 0.0], [0.0, 0.0, 53.76]], "symbols": "Mg B B B B B B Mg B B B B B B B B B B B B B B B B Mg B B B B B B Mg Mg B B B B B B Mg B B B B B B B B B B B B B B B B Mg B B B B B B Mg Mg B B B B B B Mg B B B B B B B B B B B B B B B B Mg B B B B B B Mg Mg B B B B B B Mg B B B B B B B B B B B B B B B B Mg B B B B B B Mg In In N N Ga Ga N N In In N N Ga Ga N N In In N N Ga Ga N N In In N N Ga Ga N N In In N N Ga Ga N N In In N N Ga Ga N N In In N N Ga Ga N N In In N N Ga Ga N N In In N N Ga Ga N N In In N N Ga Ga N N In In N N Ga Ga N N In In N N Ga Ga N N In In N N Ga Ga N N In In N N Ga Ga N N", "substrate_atoms": 128, "positions_from_the_learned_potential_A": [[4.22, 2.6, 7.46], [2.98, 0.79, 8.06], [2.97, 4.41, 8.06], [2.13, 9.78, 8.22], [3.81, 5.86, 8.22], [3.81, 9.76, 8.22], [2.13, 5.84, 8.23], [0.07, 7.79, 8.32], [0.02, 3.44, 8.69], [0.02, 1.77, 8.69], [4.51, 0.82, 8.99], [1.46, 4.35, 8.97], [1.46, 0.85, 8.97], [4.5, 4.39, 8.99], [2.97, 8.66, 9.3], [2.97, 6.96, 9.3], [2.97, 1.75, 9.58], [2.97, 3.46, 9.58], [1.46, 9.61, 9.81], [4.49, 6.02, 9.81], [4.49, 9.6, 9.81], [1.46, 6.01, 9.81], [5.95, 6.73, 10.38], [5.95, 8.89, 10.38], [0.05, 2.6, 10.83], [3.9, 0.68, 10.72], [2.05, 4.53, 10.71], [2.05, 0.68, 10.71], [3.9, 4.53, 10.72], [2.98, 9.58, 10.86], [2.98, 6.04, 10.86], [1.5, 7.81, 11.46], [4.46, 7.81, 11.47], [0.0, 6.07, 12.05], [5.95, 9.55, 12.05], [5.01, 4.54, 12.15], [0.94, 0.66, 12.15], [0.94, 4.55, 12.15], [5.01, 0.66, 12.15], [2.98, 2.6, 12.37], [2.98, 8.94, 12.54], [2.98, 6.68, 12.54], [1.47, 6.02, 13.11], [4.48, 9.6, 13.11], [4.48, 6.02, 13.11], [1.47, 9.6, 13.11], [0.0, 3.48, 13.27], [5.95, 1.73, 13.27], [0.0, 6.94, 13.67], [0.0, 8.68, 13.67], [4.48, 4.39, 13.83], [1.47, 0.81, 13.83], [1.47, 4.39, 13.83], [4.48, 0.81, 13.83], [2.98, 1.48, 14.4], [2.98, 3.73, 14.4], [2.98, 7.81, 14.57], [0.93, 5.87, 14.79], [5.03, 9.75, 14.79], [5.03, 5.87, 14.79], [0.93, 9.75, 14.79], [0.0, 4.35, 14.9], [5.95, 0.86, 14.9], [4.47, 2.6, 15.49], [1.49, 2.6, 15.49], [2.98, 0.86, 16.09], [2.98, 4.35, 16.09], [2.05, 9.75, 16.19], [3.9, 5.87, 16.19], [3.9, 9.75, 16.19], [2.05, 5.87, 16.19], [5.95, 7.81, 16.42], [0.0, 3.73, 16.58], [0.0, 1.48, 16.58], [4.45, 0.81, 17.16], [1.51, 4.39, 17.16], [1.51, 0.81, 17.16], [4.45, 4.39, 17.16], [2.98, 8.68, 17.32], [2.98, 6.94, 17.32], [2.98, 1.73, 17.71], [2.98, 3.48, 17.71], [1.51, 9.6, 17.88], [4.45, 6.02, 17.88], [4.45, 9.6, 17.88], [1.51, 6.02, 17.88], [0.0, 6.68, 18.45], [5.95, 8.94, 18.45], [0.02, 2.62, 18.63], [3.9, 0.67, 18.84], [2.04, 4.52, 18.84], [2.04, 0.68, 18.84], [3.9, 4.53, 18.84], [2.98, 9.56, 18.94], [2.97, 6.06, 18.93], [1.49, 7.81, 19.52], [4.47, 7.81, 19.53], [0.0, 6.05, 20.1], [0.01, 9.57, 20.13], [5.0, 4.54, 20.25], [0.93, 0.7, 20.26], [0.91, 4.51, 20.25], [5.0, 0.66, 20.28], [3.01, 2.55, 20.5], [2.99, 8.91, 20.62], [2.98, 6.7, 20.61], [1.48, 5.98, 21.16], [4.5, 9.58, 21.21], [4.48, 6.04, 21.17], [1.5, 9.63, 21.17], [5.91, 3.48, 21.41], [5.93, 1.72, 21.42], [0.04, 6.94, 21.66], [0.06, 8.67, 21.7], [4.42, 4.44, 21.95], [1.48, 0.82, 21.96], [1.45, 4.38, 21.93], [4.47, 0.78, 21.99], [3.04, 1.61, 22.63], [2.98, 3.61, 22.5], [2.67, 7.75, 22.62], [0.93, 5.89, 22.86], [5.11, 9.64, 22.91], [5.1, 5.94, 22.79], [0.99, 9.75, 22.84], [5.82, 4.37, 23.0], [5.93, 0.78, 22.98], [1.28, 2.55, 23.45], [5.82, 9.88, 46.22], [1.73, 2.07, 46.22], [5.65, 1.54, 46.3], [1.89, 4.14, 46.3], [4.75, 2.0, 44.66], [2.8, 9.82, 44.65], [4.6, 3.92, 44.66], [2.94, 1.32, 44.66], [5.72, 9.8, 42.95], [1.82, 1.99, 42.95], [5.66, 1.54, 42.94], [1.89, 4.14, 42.94], [4.73, 2.01, 41.27], [2.82, 9.83, 41.27], [4.62, 3.93, 41.27], [2.92, 1.33, 41.27], [5.72, 9.8, 39.58], [1.82, 1.99, 39.58], [5.65, 1.54, 39.58], [1.89, 4.14, 39.58], [4.73, 2.01, 37.9], [2.82, 9.83, 37.9], [4.62, 3.93, 37.9], [2.92, 1.33, 37.9], [5.72, 9.8, 36.21], [1.82, 1.99, 36.21], [5.65, 1.54, 36.21], [1.89, 4.14, 36.21], [4.73, 2.01, 34.52], [2.82, 9.83, 34.52], [4.62, 3.93, 34.52], [2.92, 1.33, 34.52], [5.72, 9.8, 32.83], [1.82, 1.99, 32.83], [5.65, 1.54, 32.83], [1.89, 4.14, 32.83], [4.73, 2.01, 31.15], [2.82, 9.83, 31.15], [4.62, 3.93, 31.14], [2.92, 1.33, 31.15], [5.72, 9.8, 29.46], [1.82, 1.99, 29.46], [5.65, 1.54, 29.46], [1.89, 4.14, 29.46], [4.74, 2.0, 27.82], [2.79, 9.81, 27.79], [4.66, 3.94, 27.74], [2.94, 1.31, 27.77], [5.64, 9.75, 26.0], [1.86, 2.0, 26.13], [5.7, 1.46, 26.24], [2.03, 4.17, 26.13], [4.91, 1.87, 24.5], [2.54, 9.87, 24.39], [5.69, 3.62, 24.26], [3.02, 1.35, 24.27], [5.82, 4.67, 46.22], [1.73, 7.27, 46.22], [5.65, 6.74, 46.3], [1.89, 9.34, 46.3], [4.75, 7.21, 44.66], [2.8, 4.61, 44.65], [4.6, 9.13, 44.66], [2.94, 6.53, 44.66], [5.72, 4.59, 42.95], [1.82, 7.2, 42.95], [5.66, 6.75, 42.94], [1.89, 9.35, 42.94], [4.73, 7.22, 41.27], [2.82, 4.62, 41.27], [4.62, 9.14, 41.27], [2.92, 6.54, 41.27], [5.72, 4.59, 39.58], [1.82, 7.2, 39.58], [5.65, 6.74, 39.58], [1.89, 9.35, 39.58], [4.73, 7.22, 37.9], [2.82, 4.62, 37.9], [4.62, 9.14, 37.9], [2.92, 6.54, 37.9], [5.72, 4.59, 36.21], [1.82, 7.2, 36.21], [5.65, 6.74, 36.21], [1.89, 9.35, 36.21], [4.73, 7.22, 34.52], [2.82, 4.62, 34.52], [4.62, 9.14, 34.52], [2.92, 6.54, 34.52], [5.72, 4.59, 32.83], [1.82, 7.2, 32.83], [5.65, 6.74, 32.83], [1.89, 9.35, 32.83], [4.73, 7.22, 31.15], [2.82, 4.62, 31.15], [4.62, 9.14, 31.14], [2.92, 6.54, 31.15], [5.72, 4.59, 29.46], [1.82, 7.2, 29.46], [5.65, 6.74, 29.46], [1.89, 9.35, 29.46], [4.67, 7.24, 27.83], [2.86, 4.64, 27.81], [4.6, 9.14, 27.74], [2.86, 6.56, 27.7], [5.82, 4.58, 26.1], [1.73, 7.17, 25.98], [5.55, 6.74, 26.14], [1.84, 9.32, 26.12], [4.85, 7.13, 24.42], [2.7, 4.64, 24.33], [4.4, 9.02, 24.14], [1.9, 6.37, 23.96]], "relaxed_positions_A": [[4.22, 2.6, 7.46], [2.98, 0.79, 8.06], [2.97, 4.41, 8.06], [2.13, 9.78, 8.22], [3.81, 5.86, 8.22], [3.81, 9.76, 8.22], [2.13, 5.84, 8.23], [0.07, 7.79, 8.32], [0.02, 3.44, 8.69], [0.02, 1.77, 8.69], [4.51, 0.82, 8.99], [1.46, 4.35, 8.97], [1.46, 0.85, 8.97], [4.5, 4.39, 8.99], [2.97, 8.66, 9.3], [2.97, 6.96, 9.3], [2.97, 1.75, 9.58], [2.97, 3.46, 9.58], [1.46, 9.61, 9.81], [4.49, 6.02, 9.81], [4.49, 9.6, 9.81], [1.46, 6.01, 9.81], [5.95, 6.73, 10.38], [5.95, 8.89, 10.38], [0.05, 2.6, 10.83], [3.9, 0.68, 10.72], [2.05, 4.53, 10.71], [2.05, 0.68, 10.71], [3.9, 4.53, 10.72], [2.98, 9.58, 10.86], [2.98, 6.04, 10.86], [1.5, 7.81, 11.46], [4.46, 7.81, 11.47], [0.0, 6.07, 12.05], [5.95, 9.55, 12.05], [5.01, 4.54, 12.15], [0.94, 0.66, 12.15], [0.94, 4.55, 12.15], [5.01, 0.66, 12.15], [2.98, 2.6, 12.37], [2.98, 8.94, 12.54], [2.98, 6.68, 12.54], [1.47, 6.02, 13.11], [4.48, 9.6, 13.11], [4.48, 6.02, 13.11], [1.47, 9.6, 13.11], [0.0, 3.48, 13.27], [5.95, 1.73, 13.27], [0.0, 6.94, 13.67], [0.0, 8.68, 13.67], [4.48, 4.39, 13.83], [1.47, 0.81, 13.83], [1.47, 4.39, 13.83], [4.48, 0.81, 13.83], [2.98, 1.48, 14.4], [2.98, 3.73, 14.4], [2.98, 7.81, 14.57], [0.93, 5.87, 14.79], [5.03, 9.75, 14.79], [5.03, 5.87, 14.79], [0.93, 9.75, 14.79], [0.0, 4.35, 14.9], [5.95, 0.86, 14.9], [4.47, 2.6, 15.49], [1.49, 2.6, 15.49], [2.98, 0.86, 16.09], [2.98, 4.35, 16.09], [2.05, 9.75, 16.19], [3.9, 5.87, 16.19], [3.9, 9.75, 16.19], [2.05, 5.87, 16.19], [5.95, 7.81, 16.42], [0.0, 3.73, 16.58], [0.0, 1.48, 16.58], [4.45, 0.81, 17.16], [1.51, 4.39, 17.16], [1.51, 0.81, 17.16], [4.45, 4.39, 17.16], [2.98, 8.68, 17.32], [2.98, 6.94, 17.32], [2.98, 1.73, 17.71], [2.98, 3.48, 17.71], [1.51, 9.6, 17.88], [4.45, 6.02, 17.88], [4.45, 9.6, 17.88], [1.51, 6.02, 17.88], [0.0, 6.68, 18.45], [5.95, 8.94, 18.45], [0.05, 2.62, 18.63], [3.9, 0.67, 18.85], [2.04, 4.53, 18.84], [2.05, 0.67, 18.84], [3.9, 4.54, 18.84], [2.98, 9.56, 18.94], [2.97, 6.06, 18.94], [1.49, 7.81, 19.54], [4.48, 7.81, 19.55], [0.0, 6.04, 20.11], [0.01, 9.58, 20.14], [5.0, 4.53, 20.26], [0.93, 0.71, 20.26], [0.91, 4.51, 20.26], [5.0, 0.66, 20.28], [3.05, 2.58, 20.48], [2.99, 8.94, 20.62], [2.98, 6.67, 20.6], [1.48, 5.97, 21.17], [4.5, 9.58, 21.23], [4.48, 6.03, 21.18], [1.5, 9.64, 21.18], [5.9, 3.47, 21.42], [5.92, 1.73, 21.41], [0.04, 6.93, 21.69], [0.05, 8.68, 21.72], [4.41, 4.43, 21.96], [1.49, 0.82, 21.97], [1.46, 4.37, 21.95], [4.46, 0.78, 22.0], [3.03, 1.61, 22.65], [2.98, 3.61, 22.52], [2.61, 7.75, 22.57], [0.93, 5.87, 22.88], [5.12, 9.66, 22.92], [5.09, 5.92, 22.81], [0.98, 9.76, 22.85], [5.82, 4.36, 23.02], [5.92, 0.79, 23.0], [1.28, 2.54, 23.46], [5.82, 9.9, 46.24], [1.73, 2.08, 46.24], [5.65, 1.55, 46.33], [1.89, 4.15, 46.32], [4.75, 2.02, 44.68], [2.8, 9.83, 44.68], [4.6, 3.94, 44.68], [2.94, 1.33, 44.69], [5.72, 9.81, 42.97], [1.82, 2.0, 42.98], [5.66, 1.55, 42.97], [1.89, 4.16, 42.97], [4.72, 2.03, 41.29], [2.82, 9.85, 41.29], [4.62, 3.95, 41.29], [2.92, 1.34, 41.3], [5.72, 9.81, 39.61], [1.82, 2.01, 39.61], [5.65, 1.55, 39.61], [1.88, 4.16, 39.61], [4.72, 2.03, 37.92], [2.82, 9.85, 37.92], [4.62, 3.95, 37.92], [2.92, 1.34, 37.92], [5.72, 9.81, 36.23], [1.82, 2.01, 36.23], [5.65, 1.55, 36.23], [1.88, 4.16, 36.23], [4.72, 2.03, 34.54], [2.82, 9.85, 34.54], [4.62, 3.95, 34.54], [2.92, 1.34, 34.54], [5.72, 9.81, 32.85], [1.82, 2.01, 32.86], [5.65, 1.55, 32.86], [1.88, 4.16, 32.86], [4.72, 2.03, 31.17], [2.82, 9.85, 31.17], [4.62, 3.95, 31.17], [2.92, 1.34, 31.17], [5.72, 9.81, 29.48], [1.82, 2.01, 29.48], [5.65, 1.55, 29.48], [1.88, 4.16, 29.48], [4.74, 2.02, 27.84], [2.79, 9.82, 27.8], [4.66, 3.95, 27.77], [2.94, 1.33, 27.81], [5.64, 9.76, 26.0], [1.88, 2.0, 26.14], [5.72, 1.46, 26.29], [2.03, 4.17, 26.17], [4.92, 1.86, 24.53], [2.55, 9.85, 24.41], [5.7, 3.62, 24.29], [3.01, 1.34, 24.31], [5.82, 4.69, 46.24], [1.73, 7.29, 46.24], [5.65, 6.76, 46.33], [1.89, 9.36, 46.32], [4.75, 7.23, 44.68], [2.8, 4.62, 44.68], [4.6, 9.14, 44.68], [2.94, 6.54, 44.69], [5.72, 4.61, 42.97], [1.82, 7.21, 42.98], [5.66, 6.76, 42.97], [1.89, 9.37, 42.97], [4.72, 7.24, 41.29], [2.82, 4.64, 41.29], [4.62, 9.15, 41.29], [2.92, 6.55, 41.3], [5.72, 4.6, 39.61], [1.82, 7.22, 39.61], [5.65, 6.76, 39.61], [1.88, 9.37, 39.61], [4.72, 7.24, 37.92], [2.82, 4.64, 37.92], [4.62, 9.15, 37.92], [2.92, 6.55, 37.92], [5.72, 4.6, 36.23], [1.82, 7.22, 36.23], [5.65, 6.76, 36.23], [1.88, 9.37, 36.23], [4.72, 7.24, 34.54], [2.82, 4.64, 34.54], [4.62, 9.15, 34.54], [2.92, 6.55, 34.54], [5.72, 4.6, 32.85], [1.82, 7.22, 32.86], [5.65, 6.76, 32.86], [1.88, 9.37, 32.86], [4.72, 7.24, 31.17], [2.82, 4.64, 31.17], [4.62, 9.15, 31.17], [2.92, 6.55, 31.17], [5.72, 4.6, 29.48], [1.82, 7.22, 29.48], [5.65, 6.76, 29.48], [1.88, 9.37, 29.48], [4.66, 7.25, 27.83], [2.87, 4.66, 27.82], [4.6, 9.16, 27.77], [2.85, 6.58, 27.72], [5.82, 4.59, 26.11], [1.72, 7.17, 25.98], [5.53, 6.75, 26.16], [1.83, 9.32, 26.16], [4.8, 7.13, 24.43], [2.73, 4.63, 24.35], [4.43, 9.04, 24.18], [1.91, 6.37, 23.97]], "largest_force_eV_per_A": 0.03}, "notes_on_the_results": {"warnings": ["Alone, the slab of MgB₇ has states deep in its gap, as a face that isn't fully reconstructed does. Its bare levels, the dipole and the work may therefore be far from a real surface's, and so may the line-up where the crystals hardly bond.", "The slab of InGaN₂ carries a field, by which its levels are put 0.15 eV lower at the interface than in its middle. The values are less sure for that.", "In r²SCAN's narrower gaps the two crystals' bands overlap, so charge that passes between them may make the offsets too small."]}, "run_times": ["structure search with the learned potential PET-MAD and D3 (240 atoms): 761 s on 16 vCPUs (AMD EPYC).", "r²SCAN+rVV10 potentials and edges of a bulk crystal in our DFT code, 2 runs (8 to 32 atoms): 4 to 11 s each on 16 vCPUs (AMD EPYC, Intel Xeon).", "HSE06 band edges of a bulk crystal in our DFT code, 2 runs (8 to 32 atoms): 22 s each on 16 vCPUs (AMD EPYC, Intel Xeon).", "r²SCAN+rVV10 relaxation of a slab in our DFT code, 5 runs (112 to 240 atoms): 73 to 864 s each on 16 vCPUs (AMD EPYC, Intel Xeon).", "r²SCAN+rVV10 single point of a slab in our DFT code, 5 runs (112 to 240 atoms): 22 to 221 s each on 16 vCPUs (AMD EPYC, Intel Xeon)."]}